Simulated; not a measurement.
{"formula": "Ac3AuO6", "space_group": "P2/m", "property": "Bader charges", "method": {"name": "r²SCAN, with Bader's analysis of the density", "program": "our DFT code", "known_error": "In our tests on over 100 crystals, our DFT code's and VASP's mean charges of an element differed by 0.01 e in the median, and by about 0.3 e at most, in perchlorates, where our DFT code's match a calculation with all the electrons."}, "notes": ["Sites are numbered by element in the order of the structure's list, and are given only where an element's atoms differ by 0.05 e or more.", "A Bader charge is not an oxidation state: in a salt it's usually smaller, and in an alloy it also counts how the atoms share the space.", "Our own script averages the atoms' charges, and gives any maximum of the density on a bond between two like atoms of a non-metal or metalloid to those atoms.", "The values leave out spin–orbit coupling.", "The remaining notes are on the crystal's structure and ground state.", "In our tests on compounds of Rh, Ir, Pd, Pt or Au with oxygen or a halogen, the gap in r²SCAN was typically 30 to 50% narrower than HSE06's, which may itself be too wide."], "structure": {"cell": {"a": 4.155, "b": 5.884, "c": 7.173, "beta": 104.05}, "sites": [["Au", "1a", 0, 0, 0], ["Ac", "1c", 0, 0, 0.5], ["Ac", "2n", 0.3874, 0.5, 0.2218], ["O", "2l", 0.5, 0.2546, 0.5], ["O", "4o", 0.1337, 0.2459, 0.8375]], "relaxed_in": "r²SCAN", "starting_structure": "a guess, made by putting other elements into another crystal's structure, and relaxing or resizing it with learned potentials"}, "values": {"mean_charges_e": {"Au": 1.04, "Ac": 2.25, "O": -1.3}, "charges_of_unlike_sites_e": {"Ac1": 2.29, "Ac2": 2.23, "O1": -1.45, "O2": -1.22}, "mean_basin_volumes_Å3": {"Au": 19.6, "Ac": 21.4, "O": 14.4}}, "ground_state": {"method": "r²SCAN", "program": "our DFT code", "energy_above_hull_meV_per_atom": 0, "magnetic_order": "none"}, "notes_on_the_results": {"notes": ["The remaining notes are on the crystal's structure and ground state.", "The crystal's relaxation began in space group P-1 with 10 atoms in the primitive cell, and ended within 0.03 Å of the higher symmetry of space group P2/m."]}, "run_times": {"this_property": ["Our DFT code, r²SCAN single point with Bader charges (10 atoms, 216 k-points): 22 s on 16 vCPUs (Intel Xeon)."]}}